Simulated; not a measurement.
{"series": "Local modes of Se_Si–O_i in silicon, by charge", "what_changes": "the charge", "about": "These values are gathered from the members' own records, and the series may have further members that aren't given here. A pair of members is compared in the methods that have both. The methods disagree on it if two put it in opposite orders, each by more than any stated margin, and it's otherwise too close to tell if one is within that margin. Signs are counted likewise. A percentage is null where the mean size is within the margin. Agreement between methods doesn't show that they're right.", "quantities": [{"quantity": "the harmonic wavenumber of the highest local vibrational mode of the defect's light atoms and their neighbours, in cm⁻¹", "methods_and_checks": ["Plane-wave PAW DFT in VASP, by finite displacements, in cells of 64 to 224 sites. Each method relaxes the defect itself, on one fixed lattice. A mode counts as local only outside the host's phonon bands, so a defect with none may still vibrate faster than one whose mode lies in a gap between them. Another method's value is for the mode that is highest in r²SCAN, though it may not be that method's own highest. It's r²SCAN's value times their ratio, which may be from a smaller cell or fewer k-points. A small v is a vacancy. For modes of heavier atoms, r²SCAN passed a check against 45 measured lines in semiconductors, with none in an oxide. It found no mode for one. Its harmonic values of the rest were 2.0% off on average and 9% at worst, and its changes between defects in one host were 8% off, with the right sign in 269 of the 270 that were over 3%. HSE06 was about 2% off, and PBEsol and RPBE 3 to 4% too low."], "members": [{"member": "0", "note": "In r²SCAN it lies 113% above the host's phonon bands. The light atom with the largest share is O (80%), which is nearest to Si at 1.61 Å and Si at 1.63 Å.", "r²SCAN": 1108.0, "HSE06": 1119.0, "PBEsol": 1056.0, "RPBE": 1052.0}, {"member": "+1", "note": "In r²SCAN it lies 114% above the host's phonon bands. The light atom with the largest share is O (80%), which is nearest to Si at 1.60 Å and Si at 1.64 Å.", "r²SCAN": 1113.0, "HSE06": 1131.0, "PBEsol": 1060.0, "RPBE": 1058.0}, {"member": "+2", "note": "In r²SCAN it lies 117% above the host's phonon bands. The light atom with the largest share is O (79%), which is nearest to Si at 1.60 Å and Si at 1.64 Å.", "r²SCAN": 1125.0, "HSE06": 1135.0, "PBEsol": 1074.0, "RPBE": 1074.0}], "agreement": {"margin": 10.0, "all methods": {"on_each_member's_sign": {"agree": 3, "disagree": 0}, "on_each_pair's_order": {"agree": 1, "disagree": 0, "too_close_to_tell": 2}}, "HSE06 against r²SCAN": {"on_each_member's_sign": {"agree": 3, "disagree": 0}, "on_each_pair's_order": {"agree": 1, "disagree": 0, "too_close_to_tell": 2}, "mean_difference": 13.0, "mean_absolute_difference_as_percent_of_the_mean_size": 1.2, "mean_absolute_difference_in_changes_between_members_as_percent_of_their_mean_size": 47.1}, "PBEsol against r²SCAN": {"on_each_member's_sign": {"agree": 3, "disagree": 0}, "on_each_pair's_order": {"agree": 2, "disagree": 0, "too_close_to_tell": 1}, "mean_difference": -52.0, "mean_absolute_difference_as_percent_of_the_mean_size": 4.7, "mean_absolute_difference_in_changes_between_members_as_percent_of_their_mean_size": 11.8}, "RPBE against r²SCAN": {"on_each_member's_sign": {"agree": 3, "disagree": 0}, "on_each_pair's_order": {"agree": 2, "disagree": 0, "too_close_to_tell": 1}, "mean_difference": -54.0, "mean_absolute_difference_as_percent_of_the_mean_size": 4.8, "mean_absolute_difference_in_changes_between_members_as_percent_of_their_mean_size": 29.4}}}]}